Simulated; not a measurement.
{"property": "local vibrational modes of a defect", "host": "monoclinic HfO₂", "formula": "HfO2", "defect": "La on a site of Hf paired with an interstitial H", "symbol": "La_Hf–H_i", "charge": "-2", "space_group_of_the_host": "P2_1/c", "series": ["Local modes of an interstitial H paired with another defect, in monoclinic HfO₂", "Local modes of La_Hf–H_i in monoclinic HfO₂, by charge", "Local modes of La_Hf–H_i(-2) across hosts"], "method": "Every value is calculated by DFT, and not measured, in the plane-wave PAW program VASP 6.6.1, and is in the meta-GGA r²SCAN unless it's under another method's name. The cell has 144 sites, on the lattice of r²SCAN in our DFT code, with one mean-value k-point, a cutoff of 500 eV and the PAW files H_GW, Hf_sv_GW, La_GW and O_GW_new. Its charge has a uniform background, and its forces no correction for that. Each run began with a rough one in PBEsol, from neutral atoms, whose mismatch in charge can set off a BRMIX warning there. The form and spin that it starts from were the lowest at this charge in HSE06, in a search of many sites, shapes and spins in our DFT code, on an earlier build, in which this charge is stable for some Fermi levels. That leaves out states whose carrier spreads into the host's bands. Such a search misses a lower form in about 4% of cases. r²SCAN relaxed that start, and moved the light atom (H#1) by ±0.02 Å along three axes. The other force constants began as the perfect supercell's in r²SCAN, with guessed springs for new bonds. Those that a local mode needs were then calculated, by further moves along it, until at least 95% of it lay along calculated moves. That analysis is by our own code. To compare methods, r²SCAN, the screened hybrid HSE06 and the GGAs PBEsol and RPBE were each set to relax the defect in a cell of 96 sites with one k-point, and to move it there along the highest of those modes, up to three (only the highest of a degenerate set), allowing for a small change in their shape. All keep that one lattice. Each method's own would change its values. There is no dispersion term, spin–orbit coupling, temperature or zero-point expansion of the lattice.", "lab_check": "For modes of H, r²SCAN passed a check against 43 measured lines, mostly stretches, in Si, Ge, III–V and II–VI compounds and oxides. Taking the anharmonic fundamental where one is given, it was 3.3% off on average and 12% at worst, and its changes between defects in one host were 15% off, with the right sign in all 61 that were over 3%. Ten of those stretches have only a harmonic value, which was 5% too high on average. With the same anharmonic shifts, HSE06 was about 4% off (mostly too high), PBEsol 6% (mostly too low) and RPBE 3%. Over both H and heavier atoms, 45 isotope shifts were 4.6% off. Most of the measured lines were read in abstracts, reviews and tables, and no mode in a gap of the host's bands was among them.", "known_error": "Most defects' modes in such crystals differ by under 3% between this cell and a smaller one. But among those for which the smaller was given up, as here, they differed by up to 15%, and no cell larger than this one was tried. Harder PAW files at 950 eV changed 115 defects' modes by 0.5% on average and 7% at most. Moving every atom changed three defects' by at most 0.2%. A mode near a band's edge can count as local in one cell and not in another, and one can be missed if it's weakly localised, above all in a gap, or if it lies mostly on a displaced neighbour. Under 1,000 cm⁻¹ HSE06's values, which come from its forces, are now and then rough. ", "definitions": "A local mode here lies outside the perfect crystal's phonon bands (over 1% above their top, or in a gap and 2.5% clear of them), and has at least 30% of its kinetic energy on the light atoms and their neighbours. The defect's other atoms may have modes of their own, which are given apart, and only where they were calculated and lie over 2% above the bands. The point group is that of the atoms within about 3 Å of the defect, to 0.05 Å. Modes that it makes degenerate are given as one, at their mean, since the cell's shape and its k-points can split them, and can lower the point group too. Wavenumbers are harmonic unless they're called anharmonic, and are for each element's commonest isotope. Whether a mode shows in infrared absorption or Raman scattering isn't calculated. A light atom's force constants and own wavenumbers are with every other atom held, along its three principal axes, and aren't lines of a spectrum. Its quartiles are those of the wavenumbers among which its kinetic energy along that axis is shared once all atoms move. Inside the host's bands these are rough, since they rest mostly on the perfect crystal's force constants, and are no sharp lines. A small v is a vacancy.", "notes": ["A smaller cell, of 96 sites, was tried first and given up. A light atom's bond came out 1.2% off the search's."], "structure_in_r²SCAN": {"shape": "One La lies on a 7-fold site of Hf, with 7 O at 2.24 to 2.51 Å and 1 H at 2.57 Å. One H lies between the sites, with 2 Hf at 2.04 to 2.10 Å and 4 O at 2.25 to 2.31 Å. Those two atoms are 2.57 Å apart.", "point_group": "C1", "atoms_Å": {"H#1": "0.000 0.000 0.000", "Hf#2": "-0.715 0.080 1.912", "Hf#3": "-0.327 -2.004 -0.517", "O#4": "0.333 -1.639 1.498", "O#5": "-1.488 1.630 0.624", "O#6": "-2.036 -0.984 0.430", "O#7": "0.934 -1.139 -1.777", "La#8": "2.365 0.415 -0.925"}, "largest_force_left_eV/Å": 0.007}, "electrons_in_r²SCAN": {"net_spin_μB": 0, "least_gap_within_one_spin_at_the_k_point_eV": 3.86, "energies_of_other_net_spins_above_it_unrelaxed_with_96_sites_and_one_k_point_eV": {"2 μB": 4.29}}, "top_of_the_host's_phonon_bands_in_r²SCAN": "820 cm⁻¹, from the force constants of a perfect cell of 144 sites. Those lack the long-range field of the longest longitudinal optical waves, which may lie higher, or in a gap. Without that field a gap among the optical bands can also close, and a mode in it then isn't listed.", "local_modes": [{"r²SCAN_wavenumber_cm⁻¹": 1364, "degeneracy": 1, "lies": "66% above the host's phonon bands", "shares_of_its_kinetic_energy": {"H#1": 0.97}, "moves_for_a_longest_of_1": {"H#1": "0.61 0.01 -0.80"}, "changes_of_bonds_with_those_moves": {"H#1–Hf#2": 0.96, "H#1–O#4": 0.46, "H#1–O#5": 0.62, "H#1–O#6": 0.71, "H#1–O#7": -0.88, "H#1–La#8": -0.84}, "isotopes_in_r²SCAN": [{"change": "D in place of H at H#1", "wavenumber_cm⁻¹": 982, "shift_cm⁻¹": -382.4, "ratio_of_H's_to_D's": 1.39}], "by_method_with_96_sites_and_one_k_point_cm⁻¹": {"r²SCAN": 1345, "HSE06": 1352, "PBEsol": 1289, "RPBE": 1336}, "methods'_range_as_%_of_their_mean": 4.7}, {"r²SCAN_wavenumber_cm⁻¹": 1245, "degeneracy": 1, "lies": "52% above the host's phonon bands", "shares_of_its_kinetic_energy": {"H#1": 0.96}, "moves_for_a_longest_of_1": {"H#1": "-0.14 0.99 -0.10"}, "changes_of_bonds_with_those_moves": {"H#1–Hf#3": 0.9, "H#1–O#4": 0.83, "H#1–O#5": -0.79, "H#1–O#6": 0.33, "H#1–O#7": 0.48}, "isotopes_in_r²SCAN": [{"change": "D in place of H at H#1", "wavenumber_cm⁻¹": 902, "shift_cm⁻¹": -342.4, "ratio_of_H's_to_D's": 1.379}], "by_method_with_96_sites_and_one_k_point_cm⁻¹": {"r²SCAN": 1253, "HSE06": 1252, "PBEsol": 1223, "RPBE": 1237}, "methods'_range_as_%_of_their_mean": 2.5}, {"r²SCAN_wavenumber_cm⁻¹": 976, "degeneracy": 1, "lies": "19% above the host's phonon bands", "shares_of_its_kinetic_energy": {"H#1": 0.85, "O#6": 0.07, "O#4": 0.03}, "moves_for_a_longest_of_1": {"H#1": "0.79 0.17 0.59", "O#6": "-0.05 -0.03 0.04"}, "changes_of_bonds_with_those_moves": {"H#1–Hf#2": -0.29, "H#1–Hf#3": 0.43, "H#1–O#4": -0.43, "H#1–O#5": 0.24, "H#1–O#6": 0.72, "H#1–O#7": 0.24, "H#1–La#8": -0.54}, "isotopes_in_r²SCAN": [{"change": "D in place of H at H#1", "no_value": "It then mixes with other modes, or no longer counts as local."}, {"change": "¹⁸O in place of ¹⁶O at O#6", "wavenumber_cm⁻¹": 972, "shift_cm⁻¹": -3.6}], "by_method_with_96_sites_and_one_k_point_cm⁻¹": {"r²SCAN": 980, "HSE06": 980, "PBEsol": 931, "RPBE": 964}, "methods'_range_as_%_of_their_mean": 5.1}], "light_atoms_in_r²SCAN": [{"atom": "H#1", "neighbours_Å": {"Hf#2": 2.043, "Hf#3": 2.095, "O#4": 2.245, "O#5": 2.294, "O#6": 2.302, "O#7": 2.308, "La#8": 2.573}, "principal_axes": [{"axis": "-0.61 -0.02 0.79", "force_constant_eV/Å²": 6.73, "own_wavenumber_cm⁻¹": 1348, "quartiles_cm⁻¹": [1360, 1360, 1360]}, {"axis": "-0.14 0.99 -0.09", "force_constant_eV/Å²": 5.56, "own_wavenumber_cm⁻¹": 1225, "quartiles_cm⁻¹": [1240, 1240, 1240]}, {"axis": "0.78 0.17 0.60", "force_constant_eV/Å²": 3.15, "own_wavenumber_cm⁻¹": 923, "quartiles_cm⁻¹": [980, 980, 980]}], "harmonic_zero_point_energy_saved_by_D_meV": 63}], "bonds_by_method_with_96_sites_and_one_k_point_Å": {"mean from H#1 to Hf#2 and Hf#3": {"r²SCAN": 2.078, "HSE06": 2.081, "PBEsol": 2.083, "RPBE": 2.073}}, "host_crystal": {"primitive_cell_Å": ["5.1136 0.0000 -0.0068", "0.0000 5.1816 0.0000", "-0.8647 0.0000 5.2237"], "supercell_matrices": {"144 sites": [[-1, 2, -1], [1, 2, 1], [2, -1, -1]], "96 sites": [[0, 0, -2], [2, 0, 1], [-1, -2, 0]]}}, "run_times": ["r²SCAN relaxation, force constants and local modes, in VASP, in the small cell (97 atoms): 3,948 s on 16 vCPUs (AMD EPYC).", "r²SCAN relaxation, force constants and local modes, in VASP, in the main cell (145 atoms): 3,292 s on 32 vCPUs (AMD EPYC).", "r²SCAN relaxation and displacements, in VASP, in the small cell (97 atoms): 2,527 s on 16 vCPUs (Intel Xeon).", "another method's or cell's relaxation and displacements, in VASP, with no result as it passed its time limit: 43,204 s on 32 vCPUs (AMD EPYC).", "HSE06 relaxation and displacements, in VASP, in the small cell (97 atoms): 7,387 s on 60 vCPUs (AMD EPYC).", "PBEsol relaxation and displacements, in VASP, in the small cell (97 atoms): 1,139 s on 16 vCPUs (AMD EPYC).", "RPBE relaxation and displacements, in VASP, in the small cell (97 atoms): 3,333 s on 16 vCPUs (AMD EPYC).", "r²SCAN single point at another spin, in VASP, in the small cell (97 atoms): 308 s on 32 vCPUs (AMD EPYC)."]}